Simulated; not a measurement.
{"material": "amorphous Si₅₇Ta₂₀Mg₁₅Al₈ oxynitride with 26% N", "family": "silicate, aluminate and oxynitride glasses", "design": {"Al": 8, "Mg": 15, "Sr": 0, "La": 0, "Y": 0, "Sc": 0, "Ta": 20, "Ti": 0, "nitrogen": 26}, "nominal_atomic_percent": {"Si": 21.19, "Ta": 7.43, "Mg": 5.58, "Al": 2.97, "O": 46.49, "N": 16.34}, "method": "One small cell of this glass, which a learned potential quenched from the melt. r²SCAN in the DFT code relaxed the atoms without spin, in a cell whose volume the potential had set, and HSE06 was run on the result. A gap lies between a cell's highest filled and lowest empty levels at Γ, so tail and defect states count. The formation energy is from the elements' crystals and O₂ and N₂ molecules, with no correction. The quench is many orders of magnitude faster than any real melt's, and the glass has no hydrogen or pores, so a deposited film may be denser or lighter. This composition may crystallise, unmix or lose nitrogen when it is really melted.", "check_against_measurements": "None of these values has been checked against measurements.", "atoms_in_the_cell": {"Al": 2, "Mg": 5, "N": 14, "O": 38, "Si": 18, "Ta": 6}, "shows_crystalline_order": false, "formation_energy_ev_per_atom": -2.352, "r2scan_gap_ev": 3.445, "hse06_gap_ev": 4.383, "relaxation": {"converged": true, "steps": 8, "energy_change_ev": -0.222, "largest_force_left_ev_per_angstrom": 0.039}, "structure_from_the_learned_potential": {"cubic_cell_side_angstrom": 10.36, "positions_angstrom": {"Al": [[1.169, 5.365, 2.547], [1.566, 0.212, 8.329]], "Mg": [[7.381, 3.219, 0.54], [7.346, 9.142, 5.284], [9.696, 4.803, 5.501], [8.744, 7.106, 2.906], [2.667, 9.11, 6.161]], "N": [[4.031, 5.46, 9.208], [8.118, 2.558, 2.393], [1.434, 3.975, 9.502], [9.436, 7.329, 8.402], [0.497, 1.714, 8.293], [2.418, 0.032, 9.986], [7.785, 2.096, 7.288], [7.424, 0.78, 4.631], [5.312, 5.028, 3.545], [6.568, 6.702, 8.815], [9.175, 8.646, 4.336], [0.701, 2.112, 1.348], [2.834, 5.887, 1.667], [4.62, 7.459, 2.549]], "O": [[9.356, 10.021, 9.216], [3.854, 1.679, 5.082], [9.574, 0.492, 6.016], [0.988, 7.239, 0.073], [6.414, 3.956, 8.967], [7.153, 8.509, 7.301], [6.177, 7.536, 4.747], [4.796, 9.762, 4.056], [7.155, 0.032, 1.957], [3.636, 8.032, 0.154], [2.967, 0.954, 2.706], [7.218, 1.378, 10.038], [5.041, 2.152, 7.45], [5.705, 5.275, 0.849], [0.364, 6.945, 5.967], [0.461, 6.798, 3.335], [0.676, 4.151, 3.765], [8.052, 6.057, 6.427], [3.552, 7.766, 5.178], [9.129, 2.902, 4.962], [1.137, 9.223, 4.845], [1.744, 6.469, 8.049], [8.618, 7.433, 1.058], [0.026, 4.599, 1.387], [0.075, 0.863, 3.532], [0.194, 4.198, 7.074], [8.187, 5.517, 3.933], [6.961, 9.106, 9.932], [4.955, 0.071, 0.419], [9.194, 3.054, 9.966], [2.92, 0.454, 7.15], [0.023, 9.657, 1.165], [2.241, 8.86, 2.211], [6.246, 4.154, 6.224], [1.203, 8.94, 7.607], [2.591, 3.03, 7.099], [5.494, 1.717, 2.977], [4.726, 9.081, 8.54]], "Si": [[6.588, 0.076, 0.443], [0.323, 3.404, 0.291], [6.199, 8.384, 8.686], [8.379, 1.655, 5.702], [3.16, 7.669, 1.69], [3.887, 9.537, 9.925], [10.046, 10.104, 4.637], [0.552, 7.417, 7.559], [0.284, 7.8, 4.59], [6.365, 3.111, 7.483], [7.922, 6.979, 7.72], [4.259, 0.932, 3.685], [3.626, 1.862, 6.682], [1.159, 3.273, 7.893], [7.091, 1.307, 3.051], [5.643, 5.4, 9.502], [4.709, 5.745, 2.161], [4.704, 8.097, 4.134]], "Ta": [[2.307, 5.75, 9.722], [6.564, 5.51, 4.845], [1.615, 0.304, 1.442], [9.762, 8.27, 10.301], [9.936, 2.694, 3.015], [8.993, 1.442, 8.79]]}}, "structure_relaxed_by_dft": {"cubic_cell_side_angstrom": 10.36, "positions_angstrom": {"Al": [[1.166, 5.377, 2.57], [1.541, 0.219, 8.328]], "Mg": [[7.394, 3.21, 0.571], [7.332, 9.124, 5.288], [9.753, 4.789, 5.47], [8.7, 7.14, 2.914], [2.664, 9.114, 6.136]], "N": [[4.021, 5.373, 9.184], [8.12, 2.556, 2.415], [1.424, 4.002, 9.503], [9.431, 7.364, 8.419], [0.483, 1.736, 8.285], [2.396, 0.006, 9.994], [7.811, 2.074, 7.294], [7.458, 0.759, 4.637], [5.355, 5.061, 3.545], [6.543, 6.7, 8.8], [9.152, 8.653, 4.332], [0.701, 2.091, 1.325], [2.846, 5.865, 1.64], [4.628, 7.459, 2.514]], "O": [[9.33, 10.047, 9.203], [3.853, 1.659, 5.083], [9.613, 0.496, 6.021], [0.922, 7.197, 0.154], [6.43, 3.957, 8.943], [7.145, 8.525, 7.316], [6.179, 7.535, 4.715], [4.802, 9.763, 4.045], [7.136, 0.022, 1.979], [3.589, 7.98, 0.119], [3.002, 0.937, 2.674], [7.2, 1.389, 10.087], [5.044, 2.158, 7.43], [5.72, 5.259, 0.827], [0.384, 6.954, 5.965], [0.457, 6.835, 3.322], [0.659, 4.202, 3.81], [8.033, 6.102, 6.409], [3.562, 7.771, 5.155], [9.158, 2.874, 4.943], [1.118, 9.245, 4.83], [1.759, 6.518, 8.093], [8.589, 7.405, 1.047], [0.007, 4.548, 1.448], [0.069, 0.888, 3.521], [0.182, 4.225, 7.083], [8.211, 5.511, 3.925], [6.944, 9.116, 9.936], [4.937, 0.022, 0.459], [9.186, 3.078, 9.977], [2.918, 0.459, 7.158], [0.021, 9.643, 1.168], [2.259, 8.861, 2.195], [6.307, 4.11, 6.194], [1.196, 8.952, 7.597], [2.584, 3.032, 7.093], [5.503, 1.74, 2.993], [4.711, 9.073, 8.547]], "Si": [[6.571, 0.075, 0.465], [0.326, 3.406, 0.296], [6.191, 8.391, 8.686], [8.413, 1.642, 5.712], [3.148, 7.656, 1.68], [3.879, 9.51, 9.935], [10.024, 10.121, 4.619], [0.541, 7.426, 7.563], [0.273, 7.817, 4.593], [6.386, 3.093, 7.459], [7.931, 6.986, 7.719], [4.269, 0.93, 3.678], [3.62, 1.87, 6.675], [1.162, 3.304, 7.884], [7.098, 1.303, 3.07], [5.645, 5.38, 9.483], [4.733, 5.743, 2.152], [4.705, 8.103, 4.106]], "Ta": [[2.335, 5.754, 9.734], [6.594, 5.514, 4.845], [1.614, 0.303, 1.436], [9.761, 8.248, 10.339], [9.94, 2.73, 3.008], [8.998, 1.454, 8.83]]}}, "run_times": ["a learned potential's quench at 7 K/ps in LAMMPS, 4 melts to a run, 4 runs (399 to 401 atoms): 3,219 to 3,299 s each on 4 vCPUs (Intel Xeon).", "a learned potential's quench of 6 small cells in LAMMPS (81 atoms): 218 s on 4 vCPUs (AMD EPYC).", "r²SCAN relaxation, 6 runs (78 to 83 atoms): 53 to 82 s each on 16 vCPUs (Intel Xeon).", "r²SCAN single point, 6 runs (78 to 83 atoms): 8 to 13 s each on 16 vCPUs (Intel Xeon).", "HSE06 single point, 6 runs (78 to 83 atoms): 18 to 49 s each on 16 vCPUs (Intel Xeon)."]}